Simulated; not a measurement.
{"series": "Clusters of 4 Cu atoms", "what_changes": "the substrate", "about": "These values are gathered from the members' own records, and the series may have further members that aren't given here. A pair of members is compared in the methods that have both. The methods disagree on it if two put it in opposite orders, each by more than any stated margin, and it's otherwise too close to tell if one is within that margin. Signs are counted likewise. A percentage is null where the mean size is within the margin. Agreement between methods doesn't show that they're right.", "quantities": [{"quantity": "heaped less flat, for the whole cluster (positive if flat is lower), in eV", "methods_and_checks": ["Slab DFT in our DFT code, on the lowest flat and heaped clusters that a search with learned potentials and DFT found. Each semilocal method relaxed those, and any hybrid's or VASP's values are single points. A positive binding is a gain. One that breaks or much stretches a bond of the slab counts as reacted, and is used only where no other was found, or where most clusters react. A cluster is heaped if an atom sits on top of others, or stands over 1.2 Å above one and clearly further from the slab, so an upright one counts. Any other is called flat, and can be tilted, puckered or even three-dimensional. Either may be a saddle. This method missed our own marks against measurements. In r²SCAN+rVV10, dimers' binding on metals had a median error of 47% (0.09 eV; always guessing the measured median gives 34%), too strong in 6 of 14, with the right sign in 10 of 11 changes over 0.1 eV. Lone atoms' binding, nearly all on metals, had a median error of 26% (0.53 eV; always guessing the measured median gives 15%), too strong in 21 of 26, with the right sign in 48 of 62 changes over 0.1 eV. Whether the flat cluster of six is the lower gave the observed wetting in 50 of 59 pairs, and wrongly said 'wets' in 9 and 'does not wet' in 0, while guessing that metals alone are wetted gets 50. No nitride, silica or passivated face was among these. The search can miss a form's lowest cluster, and the slab, its mesh or a sheet's cell can be too small. A search of twice the effort from another seed, on 25 random pairs whose surface mostly stays intact, ended over 0.1 eV lower for 8 of 129 structures and as much higher for 1 (by at most 1.2 eV, or 11% of that one's binding against free atoms). It found 6 forms that the first hadn't, and missed 3. With a denser mesh (and a metal one layer thicker) or a wider sheet, the binding per atom of 12 clusters of four against free atoms moved by at most 0.09 eV (2%). Heaped less flat moved by at most 0.11 eV (10% of its mean size), but for one case whose new search missed the lowest heap, by 2.0 eV."], "members": [{"member": "4H-SiC(0001), with one H on each top Si atom", "note": "A reacted structure lies 1.2 eV lower in r²SCAN+rVV10. In PBEsol its lone adatom is another, from a wider search. Its own record lists doubts.", "r²SCAN+rVV10": 0.13, "PBEsol": 0.31, "rev-vdW-DF2": -0.32, "HSE06+D3(BJ)": -0.13}, {"member": "Ag(111)", "r²SCAN+rVV10": 0.46, "RPBE": 0.18, "PBEsol": 0.44}, {"member": "Al(111)", "r²SCAN+rVV10": 0.85, "RPBE": 0.65, "PBEsol": 0.88}, {"member": "Co(0001)", "RPBE": 0.56, "r²SCAN+rVV10": 0.8}, {"member": "Cu(111)", "r²SCAN+rVV10": 0.76, "RPBE": 0.43, "PBEsol": 0.72}, {"member": "Ge(100)-(2×1), with one H on each dimer atom", "note": "Its flat form's atoms differ in height by 1.6 Å, so that form isn't a level layer. A reacted structure lies 2.0 eV lower in r²SCAN+rVV10. Its own record lists doubts.", "r²SCAN+rVV10": 0.29, "PBEsol": 0.1, "rev-vdW-DF2": 0.19, "HSE06+D3(BJ)": 0.15}, {"member": "Ir(111)", "r²SCAN+rVV10": 0.87, "RPBE": 0.54, "PBEsol": 0.82}, {"member": "Mo(110)", "r²SCAN+rVV10": 1.32, "RPBE": 1.03, "PBEsol": 1.3}, {"member": "Mo(110), with half a layer of O in threefold hollows (2×1)", "note": "Its own record lists doubts.", "r²SCAN+rVV10": 0.62, "RPBE": 0.21, "PBEsol": 0.61}, {"member": "Pt(111)", "note": "Its own record lists doubts.", "r²SCAN+rVV10": 0.89, "RPBE": 0.55, "PBEsol": 0.83}, {"member": "Rh(111)", "note": "Its own record lists doubts.", "PBEsol": 0.94, "r²SCAN+rVV10": 0.98, "RPBE": 0.66}, {"member": "Ru(0001)", "note": "Its own record lists doubts.", "r²SCAN+rVV10": 1.08, "RPBE": 0.78, "PBEsol": 1.06}, {"member": "Ru(0001), with a full layer of H in fcc hollows", "note": "A reacted structure lies 0.4 eV lower in r²SCAN+rVV10. Its own record lists doubts.", "r²SCAN+rVV10": -0.04, "PBEsol": -0.03}, {"member": "Ru(0001), with a quarter layer of O in hcp hollows (2×2)", "note": "Its own record lists doubts.", "r²SCAN+rVV10": 0.72, "PBEsol": 0.55}, {"member": "Si(100)-(2×1), with one Cl on each dimer atom", "note": "Its flat form's atoms differ in height by 1.4 Å, so that form isn't a level layer. A reacted structure lies 2.3 eV lower in r²SCAN+rVV10. Its own record lists doubts.", "r²SCAN+rVV10": -0.1, "PBEsol": -0.24, "rev-vdW-DF2": -0.15, "HSE06+D3(BJ)": -0.18}, {"member": "Si(100)-(2×1), with one H on each dimer atom", "note": "Its flat form's atoms differ in height by 1.3 Å, so that form isn't a level layer. A reacted structure lies 0.9 eV lower in r²SCAN+rVV10. In PBEsol a structure is from another search. Its own record lists doubts.", "r²SCAN+rVV10": 0.16, "PBEsol": 0.03, "HSE06+D3(BJ)": 0.04}, {"member": "Si(100)-(2×1), with one NH₂ and one H on each dimer, and every NH₂ on the same side of the row", "note": "Its heaped form reaches 1.2 Å deeper than the flat one, into the surface or a hollow of it, and so isn't a mound on top. A reacted structure lies 1.3 eV lower in r²SCAN+rVV10. Its own record lists doubts.", "r²SCAN+rVV10": -0.05, "rev-vdW-DF2": 0.01, "HSE06+D3(BJ)": -0.01}, {"member": "Si(100)-(2×1), with one OH and one H on each dimer, and every OH on the same side of the row", "note": "Its flat form's atoms differ in height by 1.6 Å, so that form isn't a level layer. A reacted structure lies 1.2 eV lower in r²SCAN+rVV10. Its own record lists doubts.", "r²SCAN+rVV10": 0.09, "PBEsol": -0.1, "rev-vdW-DF2": 0.09, "HSE06+D3(BJ)": -0.05}, {"member": "Si(110), with one H on each top Si atom", "note": "A reacted structure lies 1.1 eV lower in r²SCAN+rVV10. Its own record lists doubts.", "r²SCAN+rVV10": -0.42, "PBEsol": -0.41, "rev-vdW-DF2": -0.27, "HSE06+D3(BJ)": -0.42}, {"member": "Si(111), with one H on each top Si atom", "note": "A reacted structure lies 1.4 eV lower in r²SCAN+rVV10. Its own record lists doubts.", "r²SCAN+rVV10": 0.21, "PBEsol": 0.31, "rev-vdW-DF2": 0.23, "HSE06+D3(BJ)": 0.24}, {"member": "Si₀.₅Ge₀.₅(100)-(2×1), with one H on each dimer atom", "note": "Its flat form's atoms differ in height by 1.6 Å, so that form isn't a level layer. A reacted structure lies 1.2 eV lower in r²SCAN+rVV10. Its own record lists doubts.", "r²SCAN+rVV10": 0.18, "PBEsol": 0.02, "rev-vdW-DF2": 0.15, "HSE06+D3(BJ)": 0.18}, {"member": "Ti(0001)", "note": "Its own record lists doubts.", "PBEsol": 1.42, "r²SCAN+rVV10": 1.22, "RPBE": 1.17}, {"member": "TiN(111), with a full layer of NH in the places of the next N", "note": "A reacted structure lies 1.0 eV lower in r²SCAN+rVV10. Its own record lists doubts.", "r²SCAN+rVV10": -1.43, "RPBE": -1.96, "PBEsol": -0.84}, {"member": "TiN(111), with a full layer of O in the places of the next N", "r²SCAN+rVV10": -0.43, "RPBE": -0.68, "PBEsol": -0.5}, {"member": "TiN(111), with a full layer of O in the places of the next N, and H on one O in three", "note": "Its flat form's atoms differ in height by 1.2 Å, so that form isn't a level layer. In RPBE its lone adatom is another, from a wider search. Its own record lists doubts.", "r²SCAN+rVV10": -1.45, "RPBE": -1.08, "PBEsol": -1.35}, {"member": "W(110)", "r²SCAN+rVV10": 1.35, "RPBE": 1.04, "PBEsol": 1.32}, {"member": "W(110), with half a layer of O in threefold hollows (2×1)", "note": "Its own record lists doubts.", "r²SCAN+rVV10": 0.51}, {"member": "a free monolayer of MoS₂, with one top S in 16 missing", "note": "Its flat form's atoms differ in height by 1.5 Å, so that form isn't a level layer. Its own record lists doubts.", "r²SCAN+rVV10": -0.62, "PBEsol": -0.58, "HSE06+D3(BJ)": -0.52}, {"member": "bare AlN(10-10)", "note": "Its flat form's atoms differ in height by 0.9 Å, so that form isn't a level layer.", "r²SCAN+rVV10": 0.56, "PBEsol": 0.5, "rev-vdW-DF2": 0.39, "HSE06+D3(BJ)": 0.8}, {"member": "bare CoSi₂(111), ending in a Si–Co–Si trilayer", "note": "Its flat form's atoms differ in height by 0.9 Å, so that form isn't a level layer.", "r²SCAN+rVV10": 2.36, "RPBE": 1.4}, {"member": "bare GaAs(110)", "note": "Its flat form's atoms differ in height by 1.6 Å, so that form isn't a level layer. Its heaped form reaches 0.9 Å deeper than the flat one, into the surface or a hollow of it, and so isn't a mound on top. Its own record lists doubts.", "r²SCAN+rVV10": -0.04, "PBEsol": -0.07, "rev-vdW-DF2": -0.06, "HSE06+D3(BJ)": -0.17}, {"member": "bare GaN(10-10)", "note": "Its flat form's atoms differ in height by 0.9 Å, so that form isn't a level layer.", "r²SCAN+rVV10": 0.64, "PBEsol": 0.56, "rev-vdW-DF2": 0.4, "HSE06+D3(BJ)": 0.56}, {"member": "bare Ge(100), with buckled dimers (p(2×2))", "note": "Its heaped form reaches 2.3 Å deeper than the flat one, into the surface or a hollow of it, and so isn't a mound on top. In rev-vdW-DF2 its lone adatom is another, from a wider search. Its own record lists doubts.", "r²SCAN+rVV10": 0.26, "PBEsol": -0.05, "HSE06+D3(BJ)": 0.13}, {"member": "bare InP(110)", "note": "Its heaped form reaches 2.3 Å deeper than the flat one, into the surface or a hollow of it, and so isn't a mound on top. A reacted structure lies 1.8 eV lower in r²SCAN+rVV10. Its own record lists doubts.", "r²SCAN+rVV10": -0.35, "PBEsol": -0.47, "rev-vdW-DF2": -0.35, "HSE06+D3(BJ)": -0.52}, {"member": "bare IrO₂(110)", "note": "Its own record lists doubts.", "r²SCAN+rVV10": 1.33, "RPBE": 0.84, "PBEsol": 1.11}, {"member": "bare MgO(100)", "note": "Its flat form's atoms differ in height by 0.9 Å, so that form isn't a level layer.", "r²SCAN+rVV10": -0.14, "PBEsol": -0.14, "rev-vdW-DF2": -0.16, "HSE06+D3(BJ)": -0.01}, {"member": "bare NiAl(110)", "r²SCAN+rVV10": 0.64, "RPBE": 0.31}, {"member": "bare RuAl(110)", "note": "Its own record lists doubts.", "PBEsol": 1.13, "r²SCAN+rVV10": 1.15, "RPBE": 0.81}, {"member": "bare RuO₂(110)", "note": "In r²SCAN+rVV10 and RPBE its lone adatom is another, from a wider search. Its own record lists doubts.", "PBEsol": 0.85, "r²SCAN+rVV10": 0.83, "RPBE": 0.56}, {"member": "bare Si(100), with buckled dimers (p(2×2))", "note": "Its heaped form reaches 2.5 Å deeper than the flat one, into the surface or a hollow of it, and so isn't a mound on top. In HSE06+D3(BJ) a structure is from another search. Its own record lists doubts.", "PBEsol": 0.15, "rev-vdW-DF2": 0.34, "HSE06+D3(BJ)": 0.66}, {"member": "bare Si₀.₅Ge₀.₅(100), with buckled dimers (p(2×2))", "note": "Its heaped form reaches 2.4 Å deeper than the flat one, into the surface or a hollow of it, and so isn't a mound on top. Its own record lists doubts.", "r²SCAN+rVV10": 0.26, "PBEsol": 0.06, "rev-vdW-DF2": 0.26}, {"member": "bare TaC(100)", "r²SCAN+rVV10": 0.68, "RPBE": 0.34, "PBEsol": 0.69}, {"member": "bare TiC(100)", "r²SCAN+rVV10": 0.51, "RPBE": 0.14, "PBEsol": 0.54}, {"member": "bare TiN(100)", "r²SCAN+rVV10": -0.04, "RPBE": 0.04}, {"member": "bare TiN(111), ending in Ti", "note": "Its own record lists doubts.", "PBEsol": 1.33, "r²SCAN+rVV10": 1.33, "RPBE": 1.09}, {"member": "bare WC(0001), ending in W", "r²SCAN+rVV10": 1.02, "RPBE": 0.69, "PBEsol": 1.02}, {"member": "bare ZrN(100)", "note": "Its flat form's atoms differ in height by 1.0 Å, so that form isn't a level layer. Its own record lists doubts.", "r²SCAN+rVV10": 0.95, "RPBE": 0.51, "PBEsol": 0.89}, {"member": "bare bixbyite In₂O₃(111)", "note": "Its own record lists doubts.", "r²SCAN+rVV10": -0.22, "PBEsol": -0.28, "rev-vdW-DF2": -0.33, "HSE06+D3(BJ)": -0.35}, {"member": "bare cubic TaN(100), distorted", "note": "In r²SCAN+rVV10 and RPBE its lone adatom is another, from a wider search. Its own record lists doubts.", "PBEsol": 0.56, "r²SCAN+rVV10": 0.5, "RPBE": 0.43}, {"member": "bare hexagonal La₂O₃(0001)", "r²SCAN+rVV10": 0.34, "PBEsol": 0.32, "rev-vdW-DF2": 0.2, "HSE06+D3(BJ)": 0.25}, {"member": "bare monoclinic HfO₂(-111)", "r²SCAN+rVV10": 0.3, "PBEsol": 0.29, "rev-vdW-DF2": 0.11, "HSE06+D3(BJ)": 0.2}, {"member": "bare monoclinic WO₃(001)", "note": "Its flat form's atoms differ in height by 0.8 Å, so that form isn't a level layer. Its own record lists doubts.", "r²SCAN+rVV10": 0.03, "PBEsol": 0.06, "rev-vdW-DF2": 0.0, "HSE06+D3(BJ)": -0.2}, {"member": "bare monoclinic ZrO₂(-111)", "r²SCAN+rVV10": 0.59, "PBEsol": 0.56, "rev-vdW-DF2": 0.3, "HSE06+D3(BJ)": 0.34}, {"member": "bare rutile TiO₂(110)", "note": "Its own record lists doubts.", "r²SCAN+rVV10": 0.14, "PBEsol": 0.01, "rev-vdW-DF2": 0.0, "HSE06+D3(BJ)": 0.29}, {"member": "bare wurtzite ZnO(10-10)", "note": "Its flat form's atoms differ in height by 1.0 Å, so that form isn't a level layer.", "r²SCAN+rVV10": 0.55, "PBEsol": 0.49, "rev-vdW-DF2": 0.39, "HSE06+D3(BJ)": 0.46}, {"member": "bare α-Al₂O₃(0001)", "note": "Its flat form's atoms differ in height by 1.4 Å, so that form isn't a level layer.", "r²SCAN+rVV10": 0.51, "PBEsol": 0.58, "rev-vdW-DF2": 0.4, "HSE06+D3(BJ)": 0.47}, {"member": "bare α-MoO₃(010)", "note": "Its own record lists doubts.", "r²SCAN+rVV10": -0.49, "PBEsol": -0.87, "rev-vdW-DF2": -0.94, "HSE06+D3(BJ)": -0.18}, {"member": "bare β-Mo₂N(001)", "note": "Its own record lists doubts.", "PBEsol": 1.65, "r²SCAN+rVV10": 1.59, "RPBE": 1.36}, {"member": "bare β-Si₃N₄(0001)", "note": "Its own record lists doubts.", "r²SCAN+rVV10": 0.65, "PBEsol": 0.58, "rev-vdW-DF2": 0.44, "HSE06+D3(BJ)": 0.84}, {"member": "bare θ-TaN(0001), ending in Ta", "note": "Its own record lists doubts.", "PBEsol": 1.44, "r²SCAN+rVV10": 1.45, "RPBE": 1.15}, {"member": "fluorinated α-Al₂O₃(0001), with 15.3 bridging F per nm²", "PBEsol": -0.1, "rev-vdW-DF2": -0.05, "HSE06+D3(BJ)": -0.02}, {"member": "hydroxylated monoclinic HfO₂(-111), with 2.3 terminal OH and 2.3 bridging OH per nm²", "note": "Its own record lists doubts.", "r²SCAN+rVV10": 1.0, "PBEsol": 0.8, "rev-vdW-DF2": 0.72, "HSE06+D3(BJ)": 0.77}, {"member": "hydroxylated α-Al₂O₃(0001), with 15.3 bridging OH per nm²", "note": "Its flat form's atoms differ in height by 1.2 Å, so that form isn't a level layer. In PBEsol its lone adatom is another, from a wider search. Its own record lists doubts.", "r²SCAN+rVV10": -1.05, "PBEsol": -1.04, "rev-vdW-DF2": -0.89, "HSE06+D3(BJ)": -0.83}, {"member": "monolayer 1T-HfS₂", "note": "Its flat form's atoms differ in height by 1.5 Å, so that form isn't a level layer. Its own record lists doubts.", "r²SCAN+rVV10": -0.49, "PBEsol": -0.63, "rev-vdW-DF2": -0.49, "HSE06+D3(BJ)": -0.54}, {"member": "monolayer 1T-PtSe₂", "note": "Its own record lists doubts.", "r²SCAN+rVV10": 0.15, "PBEsol": 0.09, "rev-vdW-DF2": 0.17, "HSE06+D3(BJ)": 0.11}, {"member": "monolayer 1T-SnS₂", "note": "Its flat form's atoms differ in height by 1.9 Å, so that form isn't a level layer. A reacted structure lies 2.2 eV lower in r²SCAN+rVV10. Its own record lists doubts.", "r²SCAN+rVV10": 0.16, "PBEsol": -0.09, "rev-vdW-DF2": 0.02, "HSE06+D3(BJ)": 0.31}, {"member": "monolayer MoSe₂", "r²SCAN+rVV10": 0.08, "PBEsol": 0.04, "rev-vdW-DF2": 0.01, "HSE06+D3(BJ)": 0.06}, {"member": "monolayer MoS₂", "r²SCAN+rVV10": 0.15, "rev-vdW-DF2": 0.06, "HSE06+D3(BJ)": 0.09}, {"member": "monolayer MoTe₂", "r²SCAN+rVV10": 0.03, "PBEsol": -0.1, "rev-vdW-DF2": 0.04, "HSE06+D3(BJ)": 0.05}, {"member": "monolayer WSe₂", "note": "Its own record lists doubts.", "r²SCAN+rVV10": 0.02, "PBEsol": 0.0, "rev-vdW-DF2": -0.04, "HSE06+D3(BJ)": 0.02}, {"member": "monolayer WS₂", "note": "Its own record lists doubts.", "r²SCAN+rVV10": 0.08, "PBEsol": 0.07, "rev-vdW-DF2": 0.0, "HSE06+D3(BJ)": 0.04}, {"member": "α-cristobalite SiO₂(101) with 2.4 OSiMe₃ and 2.4 OH per nm²", "note": "Its flat form's atoms differ in height by 1.2 Å, so that form isn't a level layer. A reacted structure lies 1.2 eV lower in r²SCAN+rVV10. Its own record lists doubts.", "r²SCAN+rVV10": -0.26, "PBEsol": -0.33, "rev-vdW-DF2": -0.33, "HSE06+D3(BJ)": -0.32}, {"member": "α-cristobalite SiO₂(101) with 4.9 Cl per nm²", "note": "Its flat form's atoms differ in height by 1.0 Å, so that form isn't a level layer. A reacted structure lies 2.0 eV lower in r²SCAN+rVV10. Its own record lists doubts.", "r²SCAN+rVV10": 0.27, "PBEsol": 0.23, "HSE06+D3(BJ)": 0.17}, {"member": "α-cristobalite SiO₂(101) with 4.9 F per nm²", "r²SCAN+rVV10": -0.08, "PBEsol": -0.15, "rev-vdW-DF2": -0.09, "HSE06+D3(BJ)": -0.06}, {"member": "α-cristobalite SiO₂(101) with 4.9 NH₂ per nm²", "note": "Its flat form's atoms differ in height by 0.9 Å, so that form isn't a level layer. Its own record lists doubts.", "r²SCAN+rVV10": 0.18, "PBEsol": 0.14, "rev-vdW-DF2": 0.02, "HSE06+D3(BJ)": 0.06}, {"member": "α-cristobalite SiO₂(101) with 4.9 Si–CH₃ per nm²", "note": "Its flat form's atoms differ in height by 1.1 Å, so that form isn't a level layer.", "r²SCAN+rVV10": -0.22, "PBEsol": -0.07, "rev-vdW-DF2": -0.22, "HSE06+D3(BJ)": -0.22}, {"member": "α-cristobalite SiO₂(101) with 4.9 Si–H per nm²", "note": "A reacted structure lies 0.5 eV lower in r²SCAN+rVV10. Its own record lists doubts.", "r²SCAN+rVV10": 0.77, "PBEsol": 0.97}, {"member": "α-cristobalite SiO₂(101) with 4.9 single silanols per nm²", "note": "Its flat form's atoms differ in height by 1.1 Å, so that form isn't a level layer. Its own record lists doubts.", "r²SCAN+rVV10": 0.03, "PBEsol": 0.06, "rev-vdW-DF2": 0.06, "HSE06+D3(BJ)": -0.01}, {"member": "β-Si₃N₄(0001) with 6.0 Si–H and 6.0 NH per nm²", "note": "Its flat form's atoms differ in height by 1.2 Å, so that form isn't a level layer. A reacted structure lies 0.4 eV lower in r²SCAN+rVV10. Its own record lists doubts.", "r²SCAN+rVV10": -0.06, "PBEsol": -0.2, "rev-vdW-DF2": 0.02, "HSE06+D3(BJ)": -0.02}, {"member": "β-Si₃N₄(10-10) with 4.5 NH₂ and 4.5 NH per nm²", "note": "Its heaped form reaches 1.0 Å deeper than the flat one, into the surface or a hollow of it, and so isn't a mound on top. Its own record lists doubts.", "r²SCAN+rVV10": 0.08, "PBEsol": 0.02, "rev-vdW-DF2": 0.14, "HSE06+D3(BJ)": 0.07}, {"member": "θ-TaN(0001), with a full layer of NH in the places of the next N", "note": "A reacted structure lies 0.7 eV lower in PBEsol. Its own record lists doubts.", "PBEsol": -1.63, "r²SCAN+rVV10": -1.67, "RPBE": -1.76}]}, {"quantity": "binding per atom, against lone adatoms, in eV"}, {"quantity": "energy per atom over the bulk metal, in eV", "methods_and_checks": ["Slab DFT in our DFT code, on the lowest flat and heaped clusters that a search with learned potentials and DFT found. Each semilocal method relaxed those, and any hybrid's or VASP's values are single points. A positive binding is a gain. One that breaks or much stretches a bond of the slab counts as reacted, and is used only where no other was found, or where most clusters react. A cluster is heaped if an atom sits on top of others, or stands over 1.2 Å above one and clearly further from the slab, so an upright one counts. Any other is called flat, and can be tilted, puckered or even three-dimensional. Either may be a saddle. This method missed our own marks against measurements. In r²SCAN+rVV10, dimers' binding on metals had a median error of 47% (0.09 eV; always guessing the measured median gives 34%), too strong in 6 of 14, with the right sign in 10 of 11 changes over 0.1 eV. Lone atoms' binding, nearly all on metals, had a median error of 26% (0.53 eV; always guessing the measured median gives 15%), too strong in 21 of 26, with the right sign in 48 of 62 changes over 0.1 eV. Whether the flat cluster of six is the lower gave the observed wetting in 50 of 59 pairs, and wrongly said 'wets' in 9 and 'does not wet' in 0, while guessing that metals alone are wetted gets 50. No nitride, silica or passivated face was among these. The search can miss a form's lowest cluster, and the slab, its mesh or a sheet's cell can be too small. A search of twice the effort from another seed, on 25 random pairs whose surface mostly stays intact, ended over 0.1 eV lower for 8 of 129 structures and as much higher for 1 (by at most 1.2 eV, or 11% of that one's binding against free atoms). It found 6 forms that the first hadn't, and missed 3. With a denser mesh (and a metal one layer thicker) or a wider sheet, the binding per atom of 12 clusters of four against free atoms moved by at most 0.09 eV (2%). Heaped less flat moved by at most 0.11 eV (10% of its mean size), but for one case whose new search missed the lowest heap, by 2.0 eV."], "members": [{"member": "4H-SiC(0001), with one H on each top Si atom", "note": "A reacted structure lies 1.2 eV lower in r²SCAN+rVV10. In PBEsol its lone adatom is another, from a wider search. Its own record lists doubts.", "r²SCAN+rVV10": 2.06, "PBEsol": 1.87, "rev-vdW-DF2": 1.79}, {"member": "Ag(111)", "r²SCAN+rVV10": 0.98, "RPBE": 0.78, "PBEsol": 0.93}, {"member": "Al(111)", "r²SCAN+rVV10": 0.57, "RPBE": 0.26, "PBEsol": 0.46}, {"member": "Co(0001)", "RPBE": 0.3, "r²SCAN+rVV10": 0.47}, {"member": "Cu(100)", "note": "Its own record lists doubts.", "r²SCAN+rVV10": 0.39, "RPBE": 0.29, "PBEsol": 0.37}, {"member": "Cu(111)", "r²SCAN+rVV10": 0.64, "RPBE": 0.49, "PBEsol": 0.63}, {"member": "Ge(100)-(2×1), with one H on each dimer atom", "note": "Its flat form's atoms differ in height by 1.6 Å, so that form isn't a level layer. A reacted structure lies 2.0 eV lower in r²SCAN+rVV10. Its own record lists doubts.", "r²SCAN+rVV10": 1.44, "PBEsol": 1.27, "rev-vdW-DF2": 1.26}, {"member": "Ir(111)", "r²SCAN+rVV10": 0.25, "RPBE": 0.14, "PBEsol": 0.26}, {"member": "Mo(110)", "r²SCAN+rVV10": 0.11, "RPBE": -0.07, "PBEsol": 0.07}, {"member": "Mo(110), with half a layer of O in threefold hollows (2×1)", "note": "Its own record lists doubts.", "r²SCAN+rVV10": 0.83, "RPBE": 0.72, "PBEsol": 0.81}, {"member": "Pt(111)", "note": "Its own record lists doubts.", "r²SCAN+rVV10": 0.22, "RPBE": 0.13, "PBEsol": 0.26}, {"member": "Rh(111)", "note": "Its own record lists doubts.", "PBEsol": 0.32, "r²SCAN+rVV10": 0.35, "RPBE": 0.21}, {"member": "Ru(0001)", "note": "Its own record lists doubts.", "r²SCAN+rVV10": 0.24, "RPBE": 0.09, "PBEsol": 0.21}, {"member": "Ru(0001), with a full layer of H in fcc hollows", "note": "A reacted structure lies 0.4 eV lower in r²SCAN+rVV10. Its own record lists doubts.", "r²SCAN+rVV10": 0.9, "RPBE": 0.71, "PBEsol": 0.84}, {"member": "Ru(0001), with a quarter layer of O in hcp hollows (2×2)", "note": "Its own record lists doubts.", "r²SCAN+rVV10": 0.58, "PBEsol": 0.59}, {"member": "Si(100)-(2×1), with one Cl on each dimer atom", "note": "Its flat form's atoms differ in height by 1.4 Å, so that form isn't a level layer. A reacted structure lies 2.3 eV lower in r²SCAN+rVV10. Its own record lists doubts.", "r²SCAN+rVV10": 1.32, "PBEsol": 1.1, "rev-vdW-DF2": 1.21}, {"member": "Si(100)-(2×1), with one H on each dimer atom", "note": "Its flat form's atoms differ in height by 1.3 Å, so that form isn't a level layer. A reacted structure lies 0.9 eV lower in r²SCAN+rVV10. In PBEsol a structure is from another search. Its own record lists doubts.", "r²SCAN+rVV10": 1.35, "PBEsol": 1.15, "rev-vdW-DF2": 1.23}, {"member": "Si(100)-(2×1), with one NH₂ and one H on each dimer, and every NH₂ on the same side of the row", "note": "Its heaped form reaches 1.2 Å deeper than the flat one, into the surface or a hollow of it, and so isn't a mound on top. A reacted structure lies 1.3 eV lower in r²SCAN+rVV10. Its own record lists doubts.", "r²SCAN+rVV10": 1.23, "PBEsol": 1.01, "rev-vdW-DF2": 1.11}, {"member": "Si(100)-(2×1), with one OH and one H on each dimer, and every OH on the same side of the row", "note": "Its flat form's atoms differ in height by 1.6 Å, so that form isn't a level layer. A reacted structure lies 1.2 eV lower in r²SCAN+rVV10. Its own record lists doubts.", "r²SCAN+rVV10": 1.3, "PBEsol": 1.1, "rev-vdW-DF2": 1.17}, {"member": "Si(110), with one H on each top Si atom", "note": "A reacted structure lies 1.1 eV lower in r²SCAN+rVV10. Its own record lists doubts.", "r²SCAN+rVV10": 1.66, "PBEsol": 1.48, "rev-vdW-DF2": 1.5}, {"member": "Si(111), with one H on each top Si atom", "note": "A reacted structure lies 1.4 eV lower in r²SCAN+rVV10. Its own record lists doubts.", "r²SCAN+rVV10": 1.58, "PBEsol": 1.39, "rev-vdW-DF2": 1.4}, {"member": "Si₀.₅Ge₀.₅(100)-(2×1), with one H on each dimer atom", "note": "Its flat form's atoms differ in height by 1.6 Å, so that form isn't a level layer. A reacted structure lies 1.2 eV lower in r²SCAN+rVV10. Its own record lists doubts.", "r²SCAN+rVV10": 1.4, "PBEsol": 1.21, "rev-vdW-DF2": 1.25}, {"member": "Ta(110)", "r²SCAN+rVV10": -0.06, "RPBE": -0.27, "PBEsol": -0.03}, {"member": "Ti(0001)", "note": "Its own record lists doubts.", "PBEsol": -0.01, "r²SCAN+rVV10": 0.19, "RPBE": -0.17}, {"member": "TiN(111), with a full layer of F in the places of the next N", "note": "Its own record lists doubts.", "r²SCAN+rVV10": 2.25, "RPBE": 1.62, "PBEsol": 2.21}, {"member": "TiN(111), with a full layer of NH in the places of the next N", "note": "A reacted structure lies 1.0 eV lower in r²SCAN+rVV10. Its own record lists doubts.", "r²SCAN+rVV10": 1.73, "RPBE": 1.56, "PBEsol": 1.57}, {"member": "TiN(111), with a full layer of O in the places of the next N", "r²SCAN+rVV10": 1.51, "RPBE": 1.18, "PBEsol": 1.49}, {"member": "TiN(111), with a full layer of O in the places of the next N, and H on one O in three", "note": "Its flat form's atoms differ in height by 1.2 Å, so that form isn't a level layer. In RPBE its lone adatom is another, from a wider search. Its own record lists doubts.", "r²SCAN+rVV10": 1.76, "RPBE": 1.46, "PBEsol": 1.75}, {"member": "W(110)", "r²SCAN+rVV10": -0.01, "RPBE": -0.16, "PBEsol": -0.02}, {"member": "W(110), with half a layer of O in threefold hollows (2×1)", "note": "Its own record lists doubts.", "r²SCAN+rVV10": 0.78}, {"member": "a free monolayer of MoS₂, with one top S in 16 missing", "note": "Its flat form's atoms differ in height by 1.5 Å, so that form isn't a level layer. Its own record lists doubts.", "r²SCAN+rVV10": 1.03, "PBEsol": 1.0, "rev-vdW-DF2": 0.95}, {"member": "bare AlN(10-10)", "note": "Its flat form's atoms differ in height by 0.9 Å, so that form isn't a level layer.", "r²SCAN+rVV10": 1.02, "PBEsol": 0.96, "rev-vdW-DF2": 0.83}, {"member": "bare CoSi₂(111), ending in a Si–Co–Si trilayer", "note": "Its flat form's atoms differ in height by 0.9 Å, so that form isn't a level layer.", "r²SCAN+rVV10": -0.17, "RPBE": -0.14}, {"member": "bare GaAs(110)", "note": "Its flat form's atoms differ in height by 1.6 Å, so that form isn't a level layer. Its heaped form reaches 0.9 Å deeper than the flat one, into the surface or a hollow of it, and so isn't a mound on top. Its own record lists doubts.", "r²SCAN+rVV10": 0.98, "PBEsol": 0.86, "rev-vdW-DF2": 0.83}, {"member": "bare GaN(10-10)", "note": "Its flat form's atoms differ in height by 0.9 Å, so that form isn't a level layer.", "r²SCAN+rVV10": 1.0, "PBEsol": 1.0, "rev-vdW-DF2": 0.84}, {"member": "bare Ge(100), with buckled dimers (p(2×2))", "note": "Its heaped form reaches 2.3 Å deeper than the flat one, into the surface or a hollow of it, and so isn't a mound on top. In rev-vdW-DF2 its lone adatom is another, from a wider search. Its own record lists doubts.", "r²SCAN+rVV10": 0.75, "PBEsol": 0.73, "rev-vdW-DF2": 0.66}, {"member": "bare InP(110)", "note": "Its heaped form reaches 2.3 Å deeper than the flat one, into the surface or a hollow of it, and so isn't a mound on top. A reacted structure lies 1.8 eV lower in r²SCAN+rVV10. Its own record lists doubts.", "r²SCAN+rVV10": 0.85, "PBEsol": 0.75, "rev-vdW-DF2": 0.71}, {"member": "bare IrO₂(110)", "note": "Its own record lists doubts.", "r²SCAN+rVV10": 0.25, "RPBE": 0.29, "PBEsol": 0.39}, {"member": "bare MgO(100)", "note": "Its flat form's atoms differ in height by 0.9 Å, so that form isn't a level layer.", "r²SCAN+rVV10": 1.74, "PBEsol": 1.69, "rev-vdW-DF2": 1.49}, {"member": "bare NiAl(110)", "r²SCAN+rVV10": 0.52, "RPBE": 0.34}, {"member": "bare RuAl(110)", "note": "Its own record lists doubts.", "PBEsol": 0.29, "r²SCAN+rVV10": 0.34, "RPBE": 0.16}, {"member": "bare RuO₂(110)", "note": "In r²SCAN+rVV10 and RPBE its lone adatom is another, from a wider search. Its own record lists doubts.", "PBEsol": 0.73, "r²SCAN+rVV10": 0.73, "RPBE": 0.61}, {"member": "bare Si(100), with buckled dimers (p(2×2))", "note": "Its heaped form reaches 2.5 Å deeper than the flat one, into the surface or a hollow of it, and so isn't a mound on top. In HSE06+D3(BJ) a structure is from another search. Its own record lists doubts.", "r²SCAN+rVV10": 0.42, "rev-vdW-DF2": 0.46}, {"member": "bare Si₀.₅Ge₀.₅(100), with buckled dimers (p(2×2))", "note": "Its heaped form reaches 2.4 Å deeper than the flat one, into the surface or a hollow of it, and so isn't a mound on top. Its own record lists doubts.", "r²SCAN+rVV10": 0.64, "PBEsol": 0.63, "rev-vdW-DF2": 0.57}, {"member": "bare TaC(100)", "r²SCAN+rVV10": 0.82, "RPBE": 0.66, "PBEsol": 0.74}, {"member": "bare TiC(100)", "r²SCAN+rVV10": 0.78, "RPBE": 0.63, "PBEsol": 0.7}, {"member": "bare TiN(100)", "r²SCAN+rVV10": 1.3, "RPBE": 1.09, "PBEsol": 1.26}, {"member": "bare TiN(111), ending in Ti", "note": "Its own record lists doubts.", "PBEsol": 0.0, "r²SCAN+rVV10": 0.05, "RPBE": -0.2}, {"member": "bare WC(0001), ending in W", "r²SCAN+rVV10": 0.15, "RPBE": 0.0, "PBEsol": 0.11}, {"member": "bare ZrN(100)", "note": "Its flat form's atoms differ in height by 1.0 Å, so that form isn't a level layer. Its own record lists doubts.", "r²SCAN+rVV10": 1.0, "RPBE": 0.81, "PBEsol": 1.05}, {"member": "bare bixbyite In₂O₃(111)", "note": "Its own record lists doubts.", "r²SCAN+rVV10": 1.12, "PBEsol": 1.01, "rev-vdW-DF2": 0.83}, {"member": "bare cubic TaN(100), distorted", "note": "In r²SCAN+rVV10 and RPBE its lone adatom is another, from a wider search. Its own record lists doubts.", "PBEsol": 0.95, "r²SCAN+rVV10": 1.01, "RPBE": 0.81}, {"member": "bare hexagonal La₂O₃(0001)", "r²SCAN+rVV10": 1.54, "PBEsol": 1.49, "rev-vdW-DF2": 1.34}, {"member": "bare monoclinic HfO₂(-111)", "r²SCAN+rVV10": 1.42, "PBEsol": 1.43, "rev-vdW-DF2": 1.27}, {"member": "bare monoclinic WO₃(001)", "note": "Its flat form's atoms differ in height by 0.8 Å, so that form isn't a level layer. Its own record lists doubts.", "r²SCAN+rVV10": 0.98, "PBEsol": 0.95, "rev-vdW-DF2": 0.85}, {"member": "bare monoclinic ZrO₂(-111)", "r²SCAN+rVV10": 1.39, "PBEsol": 1.39, "rev-vdW-DF2": 1.24}, {"member": "bare rutile TiO₂(110)", "note": "Its own record lists doubts.", "r²SCAN+rVV10": 1.45, "PBEsol": 1.48, "rev-vdW-DF2": 1.31}, {"member": "bare tetragonal W₂N(001), of the β-Mo₂N type", "note": "Its own record lists doubts.", "PBEsol": 0.16, "r²SCAN+rVV10": 0.19, "RPBE": 0.11}, {"member": "bare wurtzite ZnO(10-10)", "note": "Its flat form's atoms differ in height by 1.0 Å, so that form isn't a level layer.", "r²SCAN+rVV10": 1.23, "PBEsol": 1.24, "rev-vdW-DF2": 1.04}, {"member": "bare α-Al₂O₃(0001)", "note": "Its flat form's atoms differ in height by 1.4 Å, so that form isn't a level layer.", "r²SCAN+rVV10": 1.49, "PBEsol": 1.47, "rev-vdW-DF2": 1.27}, {"member": "bare α-MoO₃(010)", "note": "Its own record lists doubts.", "r²SCAN+rVV10": 0.99, "PBEsol": 0.95, "rev-vdW-DF2": 0.81}, {"member": "bare β-Mo₂N(001)", "note": "Its own record lists doubts.", "PBEsol": 0.4, "r²SCAN+rVV10": 0.48, "RPBE": 0.34}, {"member": "bare β-Si₃N₄(0001)", "note": "Its own record lists doubts.", "r²SCAN+rVV10": 0.28, "PBEsol": 0.27, "rev-vdW-DF2": 0.21}, {"member": "bare θ-TaN(0001), ending in Ta", "note": "Its own record lists doubts.", "PBEsol": -0.21, "r²SCAN+rVV10": -0.19, "RPBE": -0.35}, {"member": "fluorinated α-Al₂O₃(0001), with 15.3 bridging F per nm²", "r²SCAN+rVV10": 2.31, "PBEsol": 2.26, "rev-vdW-DF2": 1.96}, {"member": "graphene", "r²SCAN+rVV10": 2.12, "PBEsol": 2.04, "rev-vdW-DF2": 1.81}, {"member": "hydroxylated monoclinic HfO₂(-111), with 2.3 terminal OH and 2.3 bridging OH per nm²", "note": "Its own record lists doubts.", "r²SCAN+rVV10": 1.38, "PBEsol": 1.42, "rev-vdW-DF2": 1.24}, {"member": "hydroxylated α-Al₂O₃(0001), with 15.3 bridging OH per nm²", "note": "Its flat form's atoms differ in height by 1.2 Å, so that form isn't a level layer. In PBEsol its lone adatom is another, from a wider search. Its own record lists doubts.", "r²SCAN+rVV10": 1.88, "PBEsol": 1.83, "rev-vdW-DF2": 1.59}, {"member": "monolayer 1T-HfS₂", "note": "Its flat form's atoms differ in height by 1.5 Å, so that form isn't a level layer. Its own record lists doubts.", "r²SCAN+rVV10": 1.43, "PBEsol": 1.19, "rev-vdW-DF2": 1.19}, {"member": "monolayer 1T-PtSe₂", "note": "Its own record lists doubts.", "r²SCAN+rVV10": 1.58, "PBEsol": 1.51, "rev-vdW-DF2": 1.35}, {"member": "monolayer 1T-SnS₂", "note": "Its flat form's atoms differ in height by 1.9 Å, so that form isn't a level layer. A reacted structure lies 2.2 eV lower in r²SCAN+rVV10. Its own record lists doubts.", "r²SCAN+rVV10": 1.31, "PBEsol": 1.15, "rev-vdW-DF2": 1.03}, {"member": "monolayer MoSe₂", "r²SCAN+rVV10": 1.82, "PBEsol": 1.76, "rev-vdW-DF2": 1.57}, {"member": "monolayer MoS₂", "r²SCAN+rVV10": 1.72, "PBEsol": 1.67, "rev-vdW-DF2": 1.49}, {"member": "monolayer MoTe₂", "r²SCAN+rVV10": 1.77, "PBEsol": 1.67, "rev-vdW-DF2": 1.53}, {"member": "monolayer WSe₂", "note": "Its own record lists doubts.", "r²SCAN+rVV10": 1.9, "PBEsol": 1.83, "rev-vdW-DF2": 1.63}, {"member": "monolayer WS₂", "note": "Its own record lists doubts.", "r²SCAN+rVV10": 1.82, "PBEsol": 1.76, "rev-vdW-DF2": 1.58}, {"member": "monolayer h-BN", "r²SCAN+rVV10": 2.12, "PBEsol": 2.03, "rev-vdW-DF2": 1.81}, {"member": "α-cristobalite SiO₂(101) with 2.4 OSiMe₃ and 2.4 OH per nm²", "note": "Its flat form's atoms differ in height by 1.2 Å, so that form isn't a level layer. A reacted structure lies 1.2 eV lower in r²SCAN+rVV10. Its own record lists doubts.", "r²SCAN+rVV10": 1.94, "PBEsol": 1.88, "rev-vdW-DF2": 1.71}, {"member": "α-cristobalite SiO₂(101) with 4.9 Cl per nm²", "note": "Its flat form's atoms differ in height by 1.0 Å, so that form isn't a level layer. A reacted structure lies 2.0 eV lower in r²SCAN+rVV10. Its own record lists doubts.", "r²SCAN+rVV10": 2.09, "PBEsol": 2.02, "rev-vdW-DF2": 1.82}, {"member": "α-cristobalite SiO₂(101) with 4.9 F per nm²", "r²SCAN+rVV10": 2.22, "PBEsol": 2.18, "rev-vdW-DF2": 1.91}, {"member": "α-cristobalite SiO₂(101) with 4.9 NH₂ per nm²", "note": "Its flat form's atoms differ in height by 0.9 Å, so that form isn't a level layer. Its own record lists doubts.", "r²SCAN+rVV10": 1.8, "PBEsol": 1.76, "rev-vdW-DF2": 1.56}, {"member": "α-cristobalite SiO₂(101) with 4.9 Si–CH₃ per nm²", "note": "Its flat form's atoms differ in height by 1.1 Å, so that form isn't a level layer.", "r²SCAN+rVV10": 2.1, "PBEsol": 2.06, "rev-vdW-DF2": 1.83}, {"member": "α-cristobalite SiO₂(101) with 4.9 Si–H per nm²", "note": "A reacted structure lies 0.5 eV lower in r²SCAN+rVV10. Its own record lists doubts.", "r²SCAN+rVV10": 2.02, "PBEsol": 1.88, "rev-vdW-DF2": 1.77}, {"member": "α-cristobalite SiO₂(101) with 4.9 single silanols per nm²", "note": "Its flat form's atoms differ in height by 1.1 Å, so that form isn't a level layer. Its own record lists doubts.", "r²SCAN+rVV10": 2.02, "PBEsol": 1.97, "rev-vdW-DF2": 1.74}, {"member": "β-Si₃N₄(0001) with 6.0 Si–H and 6.0 NH per nm²", "note": "Its flat form's atoms differ in height by 1.2 Å, so that form isn't a level layer. A reacted structure lies 0.4 eV lower in r²SCAN+rVV10. Its own record lists doubts.", "r²SCAN+rVV10": 1.97, "PBEsol": 1.83, "rev-vdW-DF2": 1.7}, {"member": "β-Si₃N₄(10-10) with 4.5 NH₂ and 4.5 NH per nm²", "note": "Its heaped form reaches 1.0 Å deeper than the flat one, into the surface or a hollow of it, and so isn't a mound on top. Its own record lists doubts.", "r²SCAN+rVV10": 1.67, "PBEsol": 1.63, "rev-vdW-DF2": 1.36}, {"member": "θ-TaN(0001), with a full layer of NH in the places of the next N", "note": "A reacted structure lies 0.7 eV lower in PBEsol. Its own record lists doubts.", "PBEsol": 1.68, "r²SCAN+rVV10": 1.69, "RPBE": 1.58}]}]}